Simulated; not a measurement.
{"series": "Thermal ALD from [RhCl(PF3)2]2 and B2H6", "what_changes": "the film or its face", "about": "These values are gathered from the members' own records, and the series may have further members that aren't given here. A pair of members is compared in the methods that have both. The methods disagree on it if two put it in opposite orders, each by more than any stated margin, and it's otherwise too close to tell if one is within that margin. Signs are counted likewise. A percentage is null where the mean size is within the margin. Agreement between methods doesn't show that they're right.", "quantities": [{"quantity": "the lowest temperature at which the film grows, limited or not, in K", "methods_and_checks": ["Our own mean-field simulations of thermal ALD on one face of the film, every 25 °C from 50 to 650 °C, with rate constants from plane-wave DFT: rev-vdW-DF2's structures and vibrations, and each functional's single points. The model has only the film's own surface and buries free carbon only where a quantity says so, so it can miss the decomposition that ends a real window. It assumes that by-products never return, so that an uphill cycle can run, that a dose of Si or B limits itself, and that just one layer of a compound film can react in a cycle, and mixes freely. It also assumes that H and a co-reactant's own species don't crowd the precursor's, though in DFT's layers they do. Many windows rest on that, so a note gives rev-vdW-DF2's value with shared crowding where it differs. Each cycle has its own list of steps, whose choice can change a carbon-bearing precursor's growth hundreds of times, and decide whether there is any. A full layer can jam, since a step's products need their whole size in it, which can give a false lack of growth. Growth can be very sensitive to those sizes: making one residue 7% smaller cut one cycle's a hundredfold, and giving fragments that differ only in H their own sizes, in place of one, moved some onsets by over 200 K, in several functionals alike. Growth counts as the film's where it's near its composition, the precursor doesn't go on depositing with its residues, and no one foreign solid stays favoured, with over one atom a nm² of its foreign elements on the face, through all the doses (in unlimited growth, the precursor's) of the last cycle, or of most of the last ones where they swing. One usually is after some dose, so a real film may be impure. Growth doesn't count as self-limited where a longer dose of the precursor, or of a co-reactant with Al or Zn, was found to raise the deposit steeply, to several layers. All four functionals put every checked deposition from a halide, a carbonyl or RuO4 too far uphill, by about half of its enthalpy's mean size, so a lack of growth, or etching, may be false even where they agree. This model missed our pass mark against published processes (70% of each outcome right, and temperatures within 50 K, better than guessing their median and 75% in order). So did an earlier version, whose cases guided its changes. It ran at its own doses, on flat faces, and is fitted to no case, but wasn't built blind to any. Growth counted, self-limited or not, at any temperature that the paper tried, unless one foreign solid stayed favoured. The figures are rev-vdW-DF2's. Its new cases are too few for a pass. Of 6 processes that grew the metal, it grew it in 3, but all of those are just old cases with one more dose. In 6 that grew an oxide or a nitride, it grew no metal, but nothing else either. For 7 precursors, its temperatures of decomposition were a mean 219 K from the published ones (42% of the absolute temperature; +162 K with its sign), or 120 K (23%; +40 K) if their carbon can become graphite, against 85 K for guessing their median. Many of the published ones are only upper bounds, and one is disputed. On the old cases, which are no test of the changes, it grew the metal in 19 of the 24 that did (RPBE in 4, and rev-vdW-DF2 in 2 if every adsorbate crowds every other), and wrongly in 3 of the 11 that didn't. It was off by 78 K (16%; +58 K) in 18 lowest reported temperatures of growth, against 47 K for guessing, and by 267 K (50%; +255 K) in 8 of decomposition, or 126 K (24%; +37 K) with graphite, against 86 K. Temperatures outside 50 to 650 °C count as those ends, and without graphite 9 of the 15 precursors didn't decompose below 650 °C. Most of the processes that grew the metal burn the ligands of Ru, Rh or Ir, and none confirms the model's growth from a chloride, or of a silicide or an aluminide. The model also missed our pass mark on published processes for Co, Cu, Ni, Pt, W and four nitrides, with no silicide or aluminide among them. They were listed beforehand, but the model was then changed after runs on closely related cycles, and a few weren't calculated. In rev-vdW-DF2 it grew the metal in 13 of 15 that did (7 if every adsorbate crowds every other, and 4 in RPBE), though two of those were only a Cu precursor's own decomposition. The count stayed at 13 until more of nitrogen's steps were added, which made it 14, but that came after these results had been seen, so the gain is no test. It grew the metal in just 2 of 12 more that had been set aside as poorer tests. It grew a conducting nitride in 2 of 10 that did, and only from 450 °C. Of 28 that gave an oxide, another nitride or nothing, it wrongly grew the conductor in 11 (4 with that crowding), and nothing in 14. With O₂ or O₃ as the only co-reactant, all 12 processes of Co, Cu, Ni and W really gave oxides, but it gave the metal in 7. It was off by a mean 122 K (23% of the absolute temperature; +89 K with its sign) in 11 lowest reported temperatures of growth, most of all on the nitrides, against 79 K for guessing their median. In 11 temperatures of decomposition, many only bounds and none on Cu or Ni, it was off by 264 K (51%; +264 K), or 135 K (26%; +84 K) with graphite, against 66 K. Those figures count as 650 °C the 2 that didn't grow below that, and the 7 that didn't decompose (1 with graphite)."], "members": [{"member": "Rh(100)", "note": "Perhaps lower in optB88-vdW. With shared crowding, none. The cycles already deposit from 323 K in rev-vdW-DF2 (solid Rh5B4), 323 K in r²SCAN+rVV10 (solid Rh5B4) and 323 K in RPBE (solid Rh5B4), and only the favouring of that solid keeps this from counting. How much of it would form wasn't calculated. The model keeps such atoms on top, for another dose to remove, so a real film may be less pure, or that solid. At 125 to 375 °C in rev-vdW-DF2; 150 to 400 °C in r²SCAN+rVV10; 75 to 375 °C in optB88-vdW; 125 to 350 °C in RPBE growth counts as unlimited only because it's over 30 atoms a nm². It may be saturated, since one layer of Si or B can reduce about 70. Near or below the simulated amounts of B*, DFT's layers rebuild the face or react, so their saturation is unsure, and a real face may go on reacting.", "rev-vdW-DF2": 348.0, "r²SCAN+rVV10": 398.0, "optB88-vdW": 323.0, "RPBE": 373.0}, {"member": "Rh(111)", "note": "With shared crowding, 473 K. The cycles already deposit from 323 K in rev-vdW-DF2 (solid Rh5B4), 373 K in r²SCAN+rVV10 (solid Rh5B4), 323 K in optB88-vdW (solid Rh5B4) and 323 K in RPBE (solid Rh5B4), and only the favouring of that solid keeps this from counting. How much of it would form wasn't calculated. At 125 °C rev-vdW-DF2 favours solid RhB after B2H6, by 0.63 eV an atom. The model keeps such atoms on top, for another dose to remove, so a real film may be less pure, or that solid. RhCl3 (which is assumed to be as volatile as RhI3) leaves as fast as its vapour pressure in the model allows at 550 to 625 °C in r²SCAN+rVV10; 525 °C in optB88-vdW. That rate is an upper bound, and the pressure can be several powers of ten off, so any etching, onset or end of growth there is unsure. It may be saturated, since one layer of Si or B can reduce about 70. Near or below the simulated amounts of B*, DFT's layers rebuild the face or react, so their saturation is unsure, and a real face may go on reacting.", "rev-vdW-DF2": 348.0, "r²SCAN+rVV10": 473.0, "optB88-vdW": 348.0, "RPBE": 373.0}, {"member": "Rh(211)", "note": "None up to 923 K in r²SCAN+rVV10. Perhaps lower in optB88-vdW. With shared crowding, none. The cycles already deposit from 323 K in rev-vdW-DF2 (solid Rh5B4), 323 K in r²SCAN+rVV10 (solid Rh5B4) and 323 K in RPBE (solid Rh5B4), and only the favouring of that solid keeps this from counting. How much of it would form wasn't calculated. In the model all sites are alike, and each fragment and top has the best place that was found, so on this face every site can act as the step's edge, and the terraces have no paths of their own. RhCl3 (which is assumed to be as volatile as RhI3) leaves as fast as its vapour pressure in the model allows at 550 to 625 °C in r²SCAN+rVV10; 525 to 550 °C in optB88-vdW. That rate is an upper bound, and the pressure can be several powers of ten off, so any etching, onset or end of growth there is unsure. It may be saturated, since one layer of Si or B can reduce about 70. Growth counts as self-limited at 200 to 250 and 300 to 325 °C in rev-vdW-DF2, though it's unlimited at a lower temperature. Only thresholds tell the two apart, so it may still rise in step with the dose. Near or below the simulated amounts of B*, DFT's layers rebuild the face or react, so their saturation is unsure, and a real face may go on reacting.", "rev-vdW-DF2": 373.0, "optB88-vdW": 323.0, "RPBE": 373.0}], "agreement": {"margin": 25.0, "all methods but RPBE": {"on_each_member's_sign": {"agree": 3, "disagree": 0}, "on_each_pair's_order": {"agree": 0, "disagree": 0, "too_close_to_tell": 3}}, "all methods": {"on_each_member's_sign": {"agree": 3, "disagree": 0}, "on_each_pair's_order": {"agree": 0, "disagree": 0, "too_close_to_tell": 3}}, "optB88-vdW against rev-vdW-DF2": {"on_each_member's_sign": {"agree": 3, "disagree": 0}, "on_each_pair's_order": {"agree": 0, "disagree": 0, "too_close_to_tell": 3}, "mean_difference": -25.0, "mean_absolute_difference_as_percent_of_the_mean_size": 7.0, "mean_absolute_difference_in_changes_between_members_as_percent_of_their_mean_size": null}, "r²SCAN+rVV10 against rev-vdW-DF2": {"on_each_member's_sign": {"agree": 2, "disagree": 0}, "on_each_pair's_order": {"agree": 0, "disagree": 0, "too_close_to_tell": 1}, "mean_difference": 87.5, "mean_absolute_difference_as_percent_of_the_mean_size": 25.1, "mean_absolute_difference_in_changes_between_members_as_percent_of_their_mean_size": null}, "RPBE against rev-vdW-DF2": {"on_each_member's_sign": {"agree": 3, "disagree": 0}, "on_each_pair's_order": {"agree": 0, "disagree": 0, "too_close_to_tell": 3}, "mean_difference": 16.7, "mean_absolute_difference_as_percent_of_the_mean_size": 4.7, "mean_absolute_difference_in_changes_between_members_as_percent_of_their_mean_size": null}}}, {"quantity": "the lowest temperature at which the precursor by itself goes on depositing its metal, or a carbide, nitride, oxide or phosphide of it, in K", "methods_and_checks": ["Our own mean-field simulations of thermal ALD on one face of the film, every 25 °C from 50 to 650 °C, with rate constants from plane-wave DFT: rev-vdW-DF2's structures and vibrations, and each functional's single points. The model has only the film's own surface and buries free carbon only where a quantity says so, so it can miss the decomposition that ends a real window. It assumes that by-products never return, so that an uphill cycle can run, that a dose of Si or B limits itself, and that just one layer of a compound film can react in a cycle, and mixes freely. It also assumes that H and a co-reactant's own species don't crowd the precursor's, though in DFT's layers they do. Many windows rest on that, so a note gives rev-vdW-DF2's value with shared crowding where it differs. Each cycle has its own list of steps, whose choice can change a carbon-bearing precursor's growth hundreds of times, and decide whether there is any. A full layer can jam, since a step's products need their whole size in it, which can give a false lack of growth. Growth can be very sensitive to those sizes: making one residue 7% smaller cut one cycle's a hundredfold, and giving fragments that differ only in H their own sizes, in place of one, moved some onsets by over 200 K, in several functionals alike. Growth counts as the film's where it's near its composition, the precursor doesn't go on depositing with its residues, and no one foreign solid stays favoured, with over one atom a nm² of its foreign elements on the face, through all the doses (in unlimited growth, the precursor's) of the last cycle, or of most of the last ones where they swing. One usually is after some dose, so a real film may be impure. Growth doesn't count as self-limited where a longer dose of the precursor, or of a co-reactant with Al or Zn, was found to raise the deposit steeply, to several layers. All four functionals put every checked deposition from a halide, a carbonyl or RuO4 too far uphill, by about half of its enthalpy's mean size, so a lack of growth, or etching, may be false even where they agree. This model missed our pass mark against published processes (70% of each outcome right, and temperatures within 50 K, better than guessing their median and 75% in order). So did an earlier version, whose cases guided its changes. It ran at its own doses, on flat faces, and is fitted to no case, but wasn't built blind to any. Growth counted, self-limited or not, at any temperature that the paper tried, unless one foreign solid stayed favoured. The figures are rev-vdW-DF2's. Its new cases are too few for a pass. Of 6 processes that grew the metal, it grew it in 3, but all of those are just old cases with one more dose. In 6 that grew an oxide or a nitride, it grew no metal, but nothing else either. For 7 precursors, its temperatures of decomposition were a mean 219 K from the published ones (42% of the absolute temperature; +162 K with its sign), or 120 K (23%; +40 K) if their carbon can become graphite, against 85 K for guessing their median. Many of the published ones are only upper bounds, and one is disputed. On the old cases, which are no test of the changes, it grew the metal in 19 of the 24 that did (RPBE in 4, and rev-vdW-DF2 in 2 if every adsorbate crowds every other), and wrongly in 3 of the 11 that didn't. It was off by 78 K (16%; +58 K) in 18 lowest reported temperatures of growth, against 47 K for guessing, and by 267 K (50%; +255 K) in 8 of decomposition, or 126 K (24%; +37 K) with graphite, against 86 K. Temperatures outside 50 to 650 °C count as those ends, and without graphite 9 of the 15 precursors didn't decompose below 650 °C. Most of the processes that grew the metal burn the ligands of Ru, Rh or Ir, and none confirms the model's growth from a chloride, or of a silicide or an aluminide. The model also missed our pass mark on published processes for Co, Cu, Ni, Pt, W and four nitrides, with no silicide or aluminide among them. They were listed beforehand, but the model was then changed after runs on closely related cycles, and a few weren't calculated. In rev-vdW-DF2 it grew the metal in 13 of 15 that did (7 if every adsorbate crowds every other, and 4 in RPBE), though two of those were only a Cu precursor's own decomposition. The count stayed at 13 until more of nitrogen's steps were added, which made it 14, but that came after these results had been seen, so the gain is no test. It grew the metal in just 2 of 12 more that had been set aside as poorer tests. It grew a conducting nitride in 2 of 10 that did, and only from 450 °C. Of 28 that gave an oxide, another nitride or nothing, it wrongly grew the conductor in 11 (4 with that crowding), and nothing in 14. With O₂ or O₃ as the only co-reactant, all 12 processes of Co, Cu, Ni and W really gave oxides, but it gave the metal in 7. It was off by a mean 122 K (23% of the absolute temperature; +89 K with its sign) in 11 lowest reported temperatures of growth, most of all on the nitrides, against 79 K for guessing their median. In 11 temperatures of decomposition, many only bounds and none on Cu or Ni, it was off by 264 K (51%; +264 K), or 135 K (26%; +84 K) with graphite, against 66 K. Those figures count as 650 °C the 2 that didn't grow below that, and the 7 that didn't decompose (1 with graphite)."], "members": [{"member": "Rh(100)", "rev-vdW-DF2": 623.0, "r²SCAN+rVV10": 698.0, "optB88-vdW": 648.0, "RPBE": 598.0}, {"member": "Rh(111)", "note": "RhCl3 (which is assumed to be as volatile as RhI3) leaves as fast as its vapour pressure in the model allows at 550 to 625 °C in r²SCAN+rVV10; 525 °C in optB88-vdW. That rate is an upper bound, and the pressure can be several powers of ten off, so any etching, onset or end of growth there is unsure.", "rev-vdW-DF2": 648.0, "r²SCAN+rVV10": 698.0, "optB88-vdW": 623.0, "RPBE": 548.0}, {"member": "Rh(211)", "note": "In the model all sites are alike, and each fragment and top has the best place that was found, so on this face every site can act as the step's edge, and the terraces have no paths of their own. RhCl3 (which is assumed to be as volatile as RhI3) leaves as fast as its vapour pressure in the model allows at 550 to 625 °C in r²SCAN+rVV10; 525 to 550 °C in optB88-vdW. That rate is an upper bound, and the pressure can be several powers of ten off, so any etching, onset or end of growth there is unsure.", "rev-vdW-DF2": 573.0, "r²SCAN+rVV10": 648.0, "optB88-vdW": 573.0, "RPBE": 523.0}], "agreement": {"margin": 25.0, "all methods but RPBE": {"on_each_member's_sign": {"agree": 3, "disagree": 0}, "on_each_pair's_order": {"agree": 2, "disagree": 0, "too_close_to_tell": 1}}, "all methods": {"on_each_member's_sign": {"agree": 3, "disagree": 0}, "on_each_pair's_order": {"agree": 1, "disagree": 0, "too_close_to_tell": 2}}, "r²SCAN+rVV10 against rev-vdW-DF2": {"on_each_member's_sign": {"agree": 3, "disagree": 0}, "on_each_pair's_order": {"agree": 2, "disagree": 0, "too_close_to_tell": 1}, "mean_difference": 66.7, "mean_absolute_difference_as_percent_of_the_mean_size": 10.8, "mean_absolute_difference_in_changes_between_members_as_percent_of_their_mean_size": 33.3}, "optB88-vdW against rev-vdW-DF2": {"on_each_member's_sign": {"agree": 3, "disagree": 0}, "on_each_pair's_order": {"agree": 2, "disagree": 0, "too_close_to_tell": 1}, "mean_difference": 0.0, "mean_absolute_difference_as_percent_of_the_mean_size": 2.7, "mean_absolute_difference_in_changes_between_members_as_percent_of_their_mean_size": 66.7}, "RPBE against rev-vdW-DF2": {"on_each_member's_sign": {"agree": 3, "disagree": 0}, "on_each_pair's_order": {"agree": 1, "disagree": 0, "too_close_to_tell": 2}, "mean_difference": -58.3, "mean_absolute_difference_as_percent_of_the_mean_size": 9.5}}}, {"quantity": "the width of the film's window of self-limited growth up to 400 °C, in K (25 for each temperature in it)", "methods_and_checks": ["Our own mean-field simulations of thermal ALD on one face of the film, every 25 °C from 50 to 650 °C, with rate constants from plane-wave DFT: rev-vdW-DF2's structures and vibrations, and each functional's single points. The model has only the film's own surface and buries free carbon only where a quantity says so, so it can miss the decomposition that ends a real window. It assumes that by-products never return, so that an uphill cycle can run, that a dose of Si or B limits itself, and that just one layer of a compound film can react in a cycle, and mixes freely. It also assumes that H and a co-reactant's own species don't crowd the precursor's, though in DFT's layers they do. Many windows rest on that, so a note gives rev-vdW-DF2's value with shared crowding where it differs. Each cycle has its own list of steps, whose choice can change a carbon-bearing precursor's growth hundreds of times, and decide whether there is any. A full layer can jam, since a step's products need their whole size in it, which can give a false lack of growth. Growth can be very sensitive to those sizes: making one residue 7% smaller cut one cycle's a hundredfold, and giving fragments that differ only in H their own sizes, in place of one, moved some onsets by over 200 K, in several functionals alike. Growth counts as the film's where it's near its composition, the precursor doesn't go on depositing with its residues, and no one foreign solid stays favoured, with over one atom a nm² of its foreign elements on the face, through all the doses (in unlimited growth, the precursor's) of the last cycle, or of most of the last ones where they swing. One usually is after some dose, so a real film may be impure. Growth doesn't count as self-limited where a longer dose of the precursor, or of a co-reactant with Al or Zn, was found to raise the deposit steeply, to several layers. All four functionals put every checked deposition from a halide, a carbonyl or RuO4 too far uphill, by about half of its enthalpy's mean size, so a lack of growth, or etching, may be false even where they agree. This model missed our pass mark against published processes (70% of each outcome right, and temperatures within 50 K, better than guessing their median and 75% in order). So did an earlier version, whose cases guided its changes. It ran at its own doses, on flat faces, and is fitted to no case, but wasn't built blind to any. Growth counted, self-limited or not, at any temperature that the paper tried, unless one foreign solid stayed favoured. The figures are rev-vdW-DF2's. Its new cases are too few for a pass. Of 6 processes that grew the metal, it grew it in 3, but all of those are just old cases with one more dose. In 6 that grew an oxide or a nitride, it grew no metal, but nothing else either. For 7 precursors, its temperatures of decomposition were a mean 219 K from the published ones (42% of the absolute temperature; +162 K with its sign), or 120 K (23%; +40 K) if their carbon can become graphite, against 85 K for guessing their median. Many of the published ones are only upper bounds, and one is disputed. On the old cases, which are no test of the changes, it grew the metal in 19 of the 24 that did (RPBE in 4, and rev-vdW-DF2 in 2 if every adsorbate crowds every other), and wrongly in 3 of the 11 that didn't. It was off by 78 K (16%; +58 K) in 18 lowest reported temperatures of growth, against 47 K for guessing, and by 267 K (50%; +255 K) in 8 of decomposition, or 126 K (24%; +37 K) with graphite, against 86 K. Temperatures outside 50 to 650 °C count as those ends, and without graphite 9 of the 15 precursors didn't decompose below 650 °C. Most of the processes that grew the metal burn the ligands of Ru, Rh or Ir, and none confirms the model's growth from a chloride, or of a silicide or an aluminide. The model also missed our pass mark on published processes for Co, Cu, Ni, Pt, W and four nitrides, with no silicide or aluminide among them. They were listed beforehand, but the model was then changed after runs on closely related cycles, and a few weren't calculated. In rev-vdW-DF2 it grew the metal in 13 of 15 that did (7 if every adsorbate crowds every other, and 4 in RPBE), though two of those were only a Cu precursor's own decomposition. The count stayed at 13 until more of nitrogen's steps were added, which made it 14, but that came after these results had been seen, so the gain is no test. It grew the metal in just 2 of 12 more that had been set aside as poorer tests. It grew a conducting nitride in 2 of 10 that did, and only from 450 °C. Of 28 that gave an oxide, another nitride or nothing, it wrongly grew the conductor in 11 (4 with that crowding), and nothing in 14. With O₂ or O₃ as the only co-reactant, all 12 processes of Co, Cu, Ni and W really gave oxides, but it gave the metal in 7. It was off by a mean 122 K (23% of the absolute temperature; +89 K with its sign) in 11 lowest reported temperatures of growth, most of all on the nitrides, against 79 K for guessing their median. In 11 temperatures of decomposition, many only bounds and none on Cu or Ni, it was off by 264 K (51%; +264 K), or 135 K (26%; +84 K) with graphite, against 66 K. Those figures count as 650 °C the 2 that didn't grow below that, and the 7 that didn't decompose (1 with graphite)."], "members": [{"member": "Rh(100)", "note": "With shared crowding, 0 K. The model keeps such atoms on top, for another dose to remove, so a real film may be less pure, or that solid. At 125 to 375 °C in rev-vdW-DF2; 150 to 400 °C in r²SCAN+rVV10; 75 to 375 °C in optB88-vdW; 125 to 350 °C in RPBE growth counts as unlimited only because it's over 30 atoms a nm². It may be saturated, since one layer of Si or B can reduce about 70. Near or below the simulated amounts of B*, DFT's layers rebuild the face or react, so their saturation is unsure, and a real face may go on reacting.", "rev-vdW-DF2": 50.0, "r²SCAN+rVV10": 25.0, "optB88-vdW": 25.0, "RPBE": 25.0}, {"member": "Rh(111)", "note": "With shared crowding, 0 K. At 125 °C rev-vdW-DF2 favours solid RhB after B2H6, by 0.63 eV an atom. The model keeps such atoms on top, for another dose to remove, so a real film may be less pure, or that solid. RhCl3 (which is assumed to be as volatile as RhI3) leaves as fast as its vapour pressure in the model allows at 550 to 625 °C in r²SCAN+rVV10; 525 °C in optB88-vdW. That rate is an upper bound, and the pressure can be several powers of ten off, so any etching, onset or end of growth there is unsure. It may be saturated, since one layer of Si or B can reduce about 70. Near or below the simulated amounts of B*, DFT's layers rebuild the face or react, so their saturation is unsure, and a real face may go on reacting.", "r²SCAN+rVV10": 0.0, "RPBE": 0.0}, {"member": "Rh(211)", "note": "In the model all sites are alike, and each fragment and top has the best place that was found, so on this face every site can act as the step's edge, and the terraces have no paths of their own. RhCl3 (which is assumed to be as volatile as RhI3) leaves as fast as its vapour pressure in the model allows at 550 to 625 °C in r²SCAN+rVV10; 525 to 550 °C in optB88-vdW. That rate is an upper bound, and the pressure can be several powers of ten off, so any etching, onset or end of growth there is unsure. It may be saturated, since one layer of Si or B can reduce about 70. Growth counts as self-limited at 200 to 250 and 300 to 325 °C in rev-vdW-DF2, though it's unlimited at a lower temperature. Only thresholds tell the two apart, so it may still rise in step with the dose. Near or below the simulated amounts of B*, DFT's layers rebuild the face or react, so their saturation is unsure, and a real face may go on reacting.", "rev-vdW-DF2": 0.0, "r²SCAN+rVV10": 0.0, "optB88-vdW": 25.0, "RPBE": 0.0}]}]}